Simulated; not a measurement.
{"material": "P6₃/m Si₃N₄(0001) on R-3m SrUO₄(01-12)", "family": "junctions of semiconductors and insulators", "design": {"substrate": "SrUO4", "film": "Si3N4", "fit": 1}, "method": "One abrupt interface between two stoichiometric slabs in vacuum, at 0 K, with the film strained to the substrate. Indices are on the axes of each space group's standard setting. Each crystal was relaxed beforehand in r²SCAN+rVV10 in VASP. The learned potential PET-MAD ranked its faces and endings, and with D3 chose the arrangement, and but for magnetic metals and some other magnets set the film's thinning and inner displacements and each slab's far face, which DFT holds as they are. r²SCAN+rVV10 in our DFT code (PAW, 480 eV, dipole correction) relaxed up to 6 Å on each side of the interface, and the same atoms of each slab alone, for up to three pairs of endings. The values are those of the pair with the highest work of separation less the cost of its two cuts, which is the potential's less what the bare slabs gain in DFT. Band edges are those of the unstrained bulk crystals in HSE06, plus any spin–orbit shift from r²SCAN in VASP, lined up by the atoms' potentials in each slab's middle, and followed to the interface along any field there.", "check_against_measurements": {"summary": "The valence offsets were compared with published measurements on 103 pairs, whatever face was measured, and the conduction offsets on 40, many of them derived from measured gaps. They were 0.91 and 0.93 eV off (root mean square). Half of the valence offsets were within 0.38 eV, but 19 missed by over 1 eV, and the worst by 3.9 eV. Sorted afterwards, those with a face that is said to be made neutral by a partly filled plane, or with a warning of a field, did no better than predicting no change, and those with a gap of over 6 eV were about 1.2 eV off. The work and the dipole are unchecked. About a fifth of the library was added after this comparison: most of its magnets, ordered alloys and semimetals, every crystal of over 24 atoms, and those with Pr, Nd or a noble gas.", "properties": {"valence offset": {"bar": "missed, with a mean error in a change of 0.92 eV, against a bar of 0.35 and 1.76 for predicting no change", "least_change_taken_as_resolved": "0.95 eV"}, "conduction offset": {"bar": "missed, with a mean error in a change of 0.70 eV, against a bar of 0.35 and 1.42 for predicting no change", "least_change_taken_as_resolved": "0.95 eV"}}}, "warnings": ["Nothing tests how far the two crystals would react in time, or whether this interface could be grown. Other faces, endings or oxygen contents can give very different values."], "substrate": {"formula": "SrUO4", "space_group": "R-3m", "lattice_lengths_A": [3.905, 3.905, 18.553], "face": "(01-12)", "cells_in_the_ending": 1, "outer_planes_before_relaxing": "O₂, SrU at 0.9 Å, O₂ at 1.7 Å", "on_the_relaxed_bare_face": "each element's outermost atom lies at a depth of 0.0 Å for O, 0.8 Å for Sr and 1.0 Å for U", "hse06_gap_eV": 3.36, "r2scan_rvv10_gap_without_spin_orbit_coupling_eV": 2.35, "spin_orbit_coupling_included": true, "bare_ionisation_energy_eV": 6.97, "bare_electron_affinity_eV": 3.61}, "film": {"formula": "Si3N4", "space_group": "P6_3/m", "lattice_lengths_A": [7.597, 7.597, 2.903], "face": "(0001)", "cells_in_the_ending": 1, "outer_planes_before_relaxing": "Si₃N₄, Si₃N₄ at 1.5 Å, Si₃N₄ at 2.9 Å", "on_the_relaxed_bare_face": "each element's outermost atom lies at a depth of 0.0 Å for N and 0.4 Å for Si", "note": "The lattice lengths are the unstrained crystal's, and the bare levels the strained film's.", "hse06_gap_eV": 5.79, "r2scan_rvv10_gap_without_spin_orbit_coupling_eV": 4.97, "spin_orbit_coupling_included": false, "bare_ionisation_energy_eV": 6.89, "bare_electron_affinity_eV": 1.1}, "fit": "1 cell of Si₃N₄(0001) on 2 of SrUO₄(01-12), with [11-20] along [20-2-1], in 51.4 Å² and 163 atoms; the film is strained by +2.8% and +0.1% in the plane and −0.4% along its normal", "values": {"valence_offset_eV": 2.04, "conduction_offset_eV": 4.47, "work_of_separation_J_per_m2": 2.7, "shortest_distance_across_A": 1.66, "interface_dipole_eV": 1.96, "alignment": "staggered (type II), with the lower conduction edge in SrUO₄ and the higher valence edge in Si₃N₄"}, "standard_errors": {}, "definitions": {"valence_offset_eV": "The film's valence edge less the substrate's.", "conduction_offset_eV": "The film's conduction edge less the substrate's.", "work_of_separation_J_per_m2": "The energy to part the interface into two relaxed slabs, with the film still strained.", "shortest_distance_across_A": "The shortest distance between an atom of the substrate and one of the film.", "interface_dipole_eV": "How far joining raises the film's levels against the substrate's, from where a common vacuum level puts them."}, "search": ["the learned potential PET-MAD, with D3's dispersion, relaxed 32 placings, and has a work of separation of 2.98 J/m² for this one", "SrUO₄ ends, before relaxing and in one cell of its face, in O₂, SrU at 0.9 Å, O₂ at 1.7 Å", "Si₃N₄ ends, before relaxing and in one cell of its face, in Si₃N₄, Si₃N₄ at 1.5 Å, Si₃N₄ at 2.9 Å"], "other_endings": [], "bonding": "shortest distance across 1.66 Å (Si–O, the film's atom first); contacts within 1.17 times their covalent radii and 0.7 Å of both atoms' shortest: Si–O 5.8 per nm² at 1.66–1.71 Å, N–Sr 3.9 per nm² at 2.47–2.51 Å, N–U 3.9 per nm² at 2.50–2.58 Å", "structure": {"cell_A": [[3.905, 6.583, 0.0], [-3.905, 6.583, 0.0], [0.0, 0.0, 50.4]], "symbols": "O O Sr U O O O O Sr U O O O O Sr U O O O O Sr U O O O O Sr U O O O O Sr U O O O O Sr U O O O O Sr U O O O O Sr U O O O O Sr U O O O O Sr U O O O O Sr U O O Si Si Si N N N N Si Si Si N N N N Si Si Si N N N N Si Si Si N N N N Si Si Si N N N N Si Si Si N N N N Si Si Si N N N N Si Si Si N N N N Si Si Si N N N N Si Si Si N N N N Si Si Si N N N N Si Si Si N N N N Si Si Si N N N N", "substrate_atoms": 72, "positions_from_the_learned_potential_A": [[-1.8, 9.83, 6.78], [0.01, 12.35, 6.88], [-1.92, 7.29, 7.56], [0.0, 4.01, 7.7], [0.07, 2.14, 8.33], [1.93, 4.96, 8.56], [-0.02, 10.89, 9.95], [-1.94, 7.07, 10.12], [0.0, 1.93, 10.82], [1.95, 5.23, 10.81], [1.95, 3.39, 11.49], [-0.0, 6.09, 11.71], [1.95, 5.55, 13.1], [-0.0, 8.25, 13.32], [-1.95, 9.69, 13.99], [0.0, 6.4, 13.99], [0.0, 4.55, 14.67], [-1.95, 7.24, 14.88], [0.0, 0.13, 16.28], [-1.95, 9.41, 16.49], [-0.0, 4.27, 17.17], [-1.95, 7.56, 17.17], [1.95, 5.7, 17.84], [0.0, 1.82, 18.06], [-1.96, 7.84, 19.48], [0.08, 10.6, 19.67], [1.96, 5.49, 20.32], [0.02, 2.13, 20.32], [0.01, 0.32, 21.09], [-1.89, 9.61, 21.16], [0.18, 2.48, 22.7], [1.65, 5.16, 22.7], [0.07, 0.24, 23.74], [1.9, 3.38, 23.42], [-1.62, 8.05, 24.52], [-0.2, 3.86, 24.7], [-1.8, 3.25, 6.78], [0.01, 5.77, 6.88], [1.98, 7.29, 7.56], [0.0, 10.59, 7.7], [0.07, 8.72, 8.33], [-1.98, 4.96, 8.56], [-0.02, 4.31, 9.95], [1.96, 7.07, 10.12], [0.0, 8.51, 10.82], [-1.95, 5.23, 10.81], [-1.96, 3.39, 11.49], [0.0, 12.67, 11.71], [-1.95, 5.55, 13.1], [-0.0, 1.67, 13.32], [1.95, 9.69, 13.99], [0.0, 12.98, 13.99], [0.0, 11.13, 14.67], [1.95, 7.24, 14.88], [0.0, 6.71, 16.28], [1.95, 9.41, 16.49], [-0.0, 10.85, 17.17], [1.95, 7.56, 17.17], [-1.95, 5.7, 17.84], [0.0, 8.4, 18.06], [1.95, 7.89, 19.5], [-0.02, 3.99, 19.69], [-1.93, 5.47, 20.42], [0.02, 8.75, 20.33], [-0.02, 6.98, 21.15], [1.98, 9.55, 21.37], [-0.08, 9.31, 22.79], [-2.02, 5.15, 23.06], [0.04, 6.54, 23.79], [1.84, 9.88, 23.63], [1.92, 8.07, 24.07], [-0.57, 11.31, 24.56], [0.47, 4.25, 43.17], [-2.06, 8.27, 43.16], [-0.5, 10.76, 43.17], [1.91, 3.37, 43.62], [0.49, 5.83, 43.45], [0.45, 0.96, 43.42], [0.87, 9.98, 43.44], [3.49, 7.09, 42.05], [1.72, 9.51, 42.06], [0.49, 6.77, 42.06], [1.9, 7.79, 42.01], [-0.67, 11.93, 41.96], [-0.52, 3.56, 41.97], [-0.95, 7.8, 41.96], [0.28, 4.09, 40.5], [-1.84, 8.2, 40.49], [-0.57, 10.98, 40.49], [1.9, 3.37, 40.56], [0.44, 5.82, 40.54], [0.47, 0.92, 40.53], [0.9, 10.03, 40.54], [3.51, 7.1, 39.09], [1.7, 9.52, 39.09], [0.49, 6.75, 39.09], [1.9, 7.79, 39.09], [-0.6, 11.95, 39.07], [-0.58, 3.6, 39.08], [-0.96, 7.74, 39.07], [0.28, 4.05, 37.64], [-1.81, 8.22, 37.64], [-0.6, 10.99, 37.64], [1.9, 3.37, 37.64], [0.48, 5.78, 37.64], [0.48, 0.97, 37.64], [0.85, 10.01, 37.64], [3.51, 7.11, 36.2], [1.7, 9.52, 36.2], [0.49, 6.75, 36.2], [1.9, 7.79, 36.2], [-0.58, 11.96, 36.2], [-0.59, 3.61, 36.2], [-0.97, 7.72, 36.19], [0.28, 4.05, 34.75], [-1.81, 8.22, 34.75], [-0.6, 10.99, 34.75], [1.9, 3.37, 34.75], [0.48, 5.78, 34.75], [0.48, 0.97, 34.75], [0.85, 10.01, 34.75], [3.51, 7.11, 33.3], [1.7, 9.52, 33.31], [0.49, 6.75, 33.31], [1.9, 7.79, 33.31], [-0.58, 11.96, 33.3], [-0.59, 3.61, 33.3], [-0.97, 7.72, 33.3], [0.28, 4.05, 31.86], [-1.81, 8.22, 31.86], [-0.6, 10.99, 31.86], [1.9, 3.37, 31.86], [0.48, 5.78, 31.86], [0.48, 0.97, 31.86], [0.85, 10.01, 31.86], [3.51, 7.1, 30.41], [1.7, 9.52, 30.4], [0.49, 6.76, 30.42], [1.9, 7.79, 30.45], [-0.59, 11.94, 30.42], [-0.58, 3.61, 30.43], [-0.97, 7.74, 30.42], [0.29, 4.09, 28.99], [-1.84, 8.21, 28.97], [-0.58, 10.97, 28.97], [1.89, 3.37, 29.0], [0.47, 5.82, 28.99], [0.46, 0.94, 28.99], [0.88, 10.01, 28.97], [3.49, 7.06, 27.5], [1.76, 9.51, 27.48], [0.48, 6.79, 27.5], [1.9, 7.79, 27.57], [-0.59, 11.9, 27.53], [-0.55, 3.62, 27.56], [-0.98, 7.77, 27.52], [0.36, 4.22, 26.2], [-2.01, 8.21, 26.15], [-0.48, 10.85, 26.14], [1.9, 3.38, 26.12], [0.52, 5.86, 26.14], [0.41, 0.92, 26.15], [0.98, 10.0, 26.05]], "relaxed_positions_A": [[-1.8, 9.83, 6.78], [0.01, 12.35, 6.88], [-1.92, 7.29, 7.56], [0.0, 4.01, 7.7], [0.07, 2.14, 8.33], [1.93, 4.96, 8.56], [-0.02, 10.89, 9.95], [-1.94, 7.07, 10.12], [0.0, 1.93, 10.82], [1.95, 5.23, 10.81], [1.95, 3.39, 11.49], [0.0, 6.09, 11.71], [1.95, 5.55, 13.1], [0.0, 8.25, 13.32], [-1.95, 9.69, 13.99], [0.0, 6.4, 13.99], [0.0, 4.55, 14.67], [-1.95, 7.24, 14.88], [0.0, 0.13, 16.28], [-1.95, 9.41, 16.49], [0.0, 4.27, 17.17], [-1.95, 7.56, 17.17], [1.95, 5.7, 17.84], [0.0, 1.82, 18.06], [-1.95, 7.87, 19.47], [0.03, 10.59, 19.67], [1.94, 5.48, 20.33], [-0.01, 2.14, 20.35], [-0.0, 0.31, 21.07], [-1.95, 9.61, 21.19], [0.1, 2.47, 22.65], [1.68, 5.16, 22.72], [0.01, 0.22, 23.71], [1.89, 3.35, 23.42], [-1.67, 8.02, 24.43], [-0.2, 3.86, 24.63], [-1.8, 3.25, 6.78], [0.01, 5.77, 6.88], [1.98, 7.29, 7.56], [0.0, 10.59, 7.7], [0.07, 8.72, 8.33], [-1.98, 4.96, 8.56], [-0.02, 4.31, 9.95], [1.96, 7.07, 10.12], [0.0, 8.51, 10.82], [-1.95, 5.23, 10.81], [-1.96, 3.39, 11.49], [0.0, 12.67, 11.71], [-1.95, 5.55, 13.1], [0.0, 1.67, 13.32], [1.95, 9.69, 13.99], [0.0, 12.98, 13.99], [0.0, 11.13, 14.67], [1.95, 7.24, 14.88], [0.0, 6.71, 16.28], [1.95, 9.41, 16.49], [0.0, 10.85, 17.17], [1.95, 7.56, 17.17], [-1.95, 5.7, 17.84], [0.0, 8.4, 18.06], [1.95, 7.88, 19.47], [-0.03, 4.0, 19.68], [-1.95, 5.45, 20.42], [0.01, 8.75, 20.34], [-0.02, 6.96, 21.11], [1.94, 9.56, 21.31], [-0.1, 9.24, 22.71], [-2.04, 5.14, 23.01], [0.01, 6.52, 23.76], [1.8, 9.89, 23.63], [1.87, 8.08, 24.05], [-0.47, 11.22, 24.47], [0.48, 4.24, 43.14], [-2.04, 8.26, 43.13], [-0.49, 10.74, 43.14], [1.93, 3.36, 43.59], [0.5, 5.81, 43.42], [0.46, 0.95, 43.39], [0.88, 9.97, 43.4], [3.51, 7.08, 42.01], [1.73, 9.5, 42.03], [0.51, 6.76, 42.03], [1.92, 7.78, 41.98], [-0.66, 11.92, 41.92], [-0.51, 3.55, 41.93], [-0.94, 7.79, 41.92], [0.29, 4.07, 40.46], [-1.82, 8.19, 40.45], [-0.56, 10.97, 40.46], [1.91, 3.35, 40.52], [0.46, 5.8, 40.51], [0.48, 0.91, 40.5], [0.92, 10.02, 40.51], [3.52, 7.09, 39.05], [1.72, 9.5, 39.06], [0.51, 6.74, 39.05], [1.91, 7.78, 39.05], [-0.59, 11.94, 39.04], [-0.56, 3.59, 39.04], [-0.95, 7.72, 39.04], [0.3, 4.04, 37.6], [-1.79, 8.21, 37.6], [-0.59, 10.98, 37.61], [1.91, 3.36, 37.6], [0.49, 5.77, 37.61], [0.49, 0.96, 37.61], [0.87, 10.0, 37.61], [3.53, 7.09, 36.16], [1.71, 9.5, 36.16], [0.51, 6.73, 36.16], [1.91, 7.77, 36.16], [-0.57, 11.94, 36.16], [-0.58, 3.6, 36.16], [-0.95, 7.71, 36.16], [0.3, 4.04, 34.71], [-1.79, 8.21, 34.71], [-0.59, 10.98, 34.71], [1.91, 3.36, 34.71], [0.49, 5.77, 34.72], [0.49, 0.96, 34.71], [0.87, 10.0, 34.72], [3.53, 7.09, 33.27], [1.71, 9.5, 33.27], [0.51, 6.73, 33.27], [1.91, 7.77, 33.27], [-0.57, 11.94, 33.27], [-0.58, 3.6, 33.27], [-0.95, 7.71, 33.27], [0.3, 4.04, 31.82], [-1.79, 8.21, 31.82], [-0.59, 10.98, 31.82], [1.91, 3.36, 31.82], [0.49, 5.77, 31.82], [0.49, 0.96, 31.82], [0.87, 10.0, 31.83], [3.52, 7.08, 30.38], [1.72, 9.5, 30.38], [0.5, 6.74, 30.38], [1.92, 7.77, 30.4], [-0.58, 11.93, 30.37], [-0.57, 3.6, 30.38], [-0.96, 7.72, 30.37], [0.31, 4.08, 28.96], [-1.82, 8.2, 28.93], [-0.56, 10.95, 28.93], [1.91, 3.36, 28.93], [0.48, 5.81, 28.94], [0.48, 0.91, 28.94], [0.91, 9.99, 28.92], [3.5, 7.04, 27.47], [1.79, 9.49, 27.46], [0.5, 6.78, 27.46], [1.92, 7.77, 27.51], [-0.57, 11.87, 27.46], [-0.52, 3.6, 27.51], [-0.97, 7.76, 27.45], [0.37, 4.21, 26.16], [-2.01, 8.19, 26.1], [-0.44, 10.82, 26.08], [1.92, 3.37, 25.99], [0.53, 5.85, 26.08], [0.42, 0.89, 26.09], [1.03, 9.98, 26.01]], "largest_force_eV_per_A": 0.039}, "run_times": ["structure search with the learned potential PET-MAD and D3 (163 atoms): 636 s on 16 vCPUs (AMD EPYC).", "r²SCAN+rVV10 potentials and edges of a bulk crystal in our DFT code (6 atoms): 7 s on 16 vCPUs (Intel Xeon).", "HSE06 band edges of a bulk crystal in our DFT code (6 atoms): 26 s on 16 vCPUs (AMD EPYC).", "r²SCAN+rVV10 potentials and edges of a bulk crystal in our DFT code (14 atoms): 7 s on 16 vCPUs (AMD EPYC).", "HSE06 band edges of a bulk crystal in our DFT code (14 atoms): 12 s on 16 vCPUs (AMD EPYC).", "r²SCAN+rVV10 relaxation of a slab in our DFT code, 2 runs (72 to 163 atoms): 1,713 to 7,742 s each on 16 vCPUs (Intel Xeon).", "r²SCAN+rVV10 single point of a slab in our DFT code, 2 runs (72 to 163 atoms): 682 to 2,979 s each on 16 vCPUs (Intel Xeon).", "r²SCAN+rVV10 relaxation of a slab in our DFT code (91 atoms): 193 s on 16 vCPUs (Intel Xeon).", "r²SCAN+rVV10 single point of a slab in our DFT code (91 atoms): 80 s on 16 vCPUs (Intel Xeon)."]}